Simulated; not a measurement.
{"material": "Fddd TiGe₂(010) on P4/nmm BaHCl(001)", "family": "metals on semiconductors and insulators", "design": {"substrate": "BaHCl", "film": "TiGe2", "fit": 1}, "method": "One abrupt interface between two stoichiometric slabs in vacuum, at 0 K, with the film strained to the substrate. Indices are on the axes of each space group's standard setting. Each crystal was relaxed beforehand in r²SCAN+rVV10 in VASP. The learned potential PET-MAD ranked its faces and endings, and with D3 chose the arrangement, and but for magnetic metals and some other magnets set the film's thinning and inner displacements and each slab's far face, which DFT holds as they are. r²SCAN+rVV10 in our DFT code (PAW, 480 eV, dipole correction) relaxed up to 6 Å on each side of the interface, and the same atoms of each slab alone, for up to three pairs of endings. The values are those of the pair with the highest work of separation less the cost of its two cuts, which is the potential's less what the bare slabs gain in DFT. Band edges are those of the unstrained bulk crystals in HSE06, plus any spin–orbit shift from r²SCAN in VASP, lined up by the atoms' potentials in each slab's middle, and followed to the interface along any field there.", "check_against_measurements": {"summary": "The barriers were compared with published measurements on 249 pairs, whatever face was measured and with a pair's two barriers related by its measured gap, and were 0.45 eV off for electrons and 0.53 for holes (root mean square), with the largest misses on wide gaps. Their differences between two substrates under one metal beat predicting none, though for electrons only narrowly without the gaps of over 5 eV, but those between two metals on one substrate didn't: they were 0.44 eV off against 0.38, though 70% of those measured at 0.2 eV or more had the right sign. The works were compared with those of 62 pairs, mostly from liquid drops on ceramics or glass and then raised by 28% (the median by which the solid metals' calculated surface energies exceed their liquids' measured surface tensions), and were 0.76 J/m² too high on average, most of all on nitrides, SiC and diamond, and their differences were worse than predicting none (1.04 against 0.54 J/m²). The dipole is unchecked. Where two metals' barriers were calculated to differ by 0.65 eV or more, the measured difference was typically a third of that, so a ranking of metals is the calculation's, and may not hold in real contacts. The 25 electron barriers that were calculated at 0.6 eV or less, with 1.5 eV or more for holes, were 0.5 eV too low on average. About a fifth of the library was added after this comparison: most of its magnets, ordered alloys and semimetals, every crystal of over 24 atoms, and those with Pr, Nd or a noble gas. Eleven electron barriers with those metals, seven of them Cr's, were then 0.77 eV off, or 0.43 without Cr on BN, which was 2.2 eV too low. Three more were stopped unfinished.", "properties": {"electron barrier": {"bar": "missed, with an error in a change of substrate of 0.63 eV, against a bar of 0.40 and 1.31 for predicting no change", "least_change_taken_as_resolved": "0.65 eV"}, "hole barrier": {"bar": "missed, with an error in a change of substrate of 0.80 eV, against a bar of 0.40 and 1.71 for predicting no change", "least_change_taken_as_resolved": "0.8 eV"}}, "failed": {"a barrier's change between two metals on one substrate": "an error of 0.44 eV, against a bar of 0.40 and 0.38 for predicting no change", "work of separation": "an error in a change of 1.04 J/m², against a bar of 0.45 and 0.54 for predicting no change"}}, "known_limit": "Against measurements of liquid metals on crystals with a gap, this method's works of separation did worse than predicting no change. They are those of ideal, clean faces, and can be many times the measured ones, above all on diamond, SiC and nitrides.", "warnings": ["Nothing tests how far the two crystals would react in time, or whether this interface could be grown. Other faces, endings or oxygen contents can give very different values."], "substrate": {"formula": "BaHCl", "space_group": "P4/nmm", "lattice_lengths_A": [4.369, 4.369, 7.188], "face": "(001)", "cells_in_the_ending": 1, "outer_planes_before_relaxing": "Cl, Ba at 1.0 Å, H₂ at 2.5 Å", "on_the_relaxed_bare_face": "each element's outermost atom lies at a depth of 0.0 Å for Cl, 1.0 Å for Ba and 2.5 Å for H", "hse06_gap_eV": 4.43, "r2scan_rvv10_gap_without_spin_orbit_coupling_eV": 3.65, "spin_orbit_coupling_included": true, "bare_ionisation_energy_eV": 6.4, "bare_electron_affinity_eV": 1.96}, "film": {"formula": "TiGe2", "space_group": "Fddd", "lattice_lengths_A": [5.016, 8.589, 8.74], "face": "(010)", "cells_in_the_ending": 1, "outer_planes_before_relaxing": "Ge, Ti at 0.7 Å, Ge at 1.4 Å, Ge at 2.1 Å", "on_the_relaxed_bare_face": "each element's outermost atom lies at a depth of 0.0 Å for Ge and 0.7 Å for Ti", "note": "The lattice lengths are the unstrained crystal's, and the bare levels the strained film's.", "bare_work_function_eV": 4.58}, "fit": "5 cells of TiGe₂(010) on 6 of BaHCl(001), with [30-1] along [100], in 114.5 Å² and 198 atoms; the film is strained by +4.1% and +0.4% in the plane and −0.9% along its normal", "values": {"electron_barrier_eV": 1.85, "hole_barrier_eV": 2.58, "work_of_separation_J_per_m2": 0.41, "shortest_distance_across_A": 2.61, "interface_dipole_eV": 0.76}, "standard_errors": {}, "definitions": {"electron_barrier_eV": "The substrate's conduction edge less the Fermi level.", "hole_barrier_eV": "The Fermi level less the substrate's valence edge.", "work_of_separation_J_per_m2": "The energy to part the interface into two relaxed slabs, with the film still strained.", "shortest_distance_across_A": "The shortest distance between an atom of the substrate and one of the film.", "interface_dipole_eV": "How far joining raises the film's levels against the substrate's, from where a common vacuum level puts them."}, "search": ["the learned potential PET-MAD, with D3's dispersion, relaxed 32 placings, and has a work of separation of 0.52 J/m² for this one", "BaHCl ends, before relaxing and in one cell of its face, in Cl, Ba at 1.0 Å, H₂ at 2.5 Å", "TiGe₂ ends, before relaxing and in one cell of its face, in Ge, Ti at 0.7 Å, Ge at 1.4 Å, Ge at 2.1 Å"], "other_endings": [], "bonding": "shortest distance across 2.61 Å (Ti–Cl, the film's atom first); contacts within 1.17 times their covalent radii and 0.7 Å of both atoms' shortest: Ti–Cl 2.6 per nm² at 2.61–2.64 Å, Ge–Ba 3.5 per nm² at 3.52–3.71 Å, Ti–Ba 1.7 per nm² at 4.07–4.11 Å", "structure": {"cell_A": [[-8.738, 0.0, 0.0], [-4.369, -13.107, 0.0], [0.0, 0.0, 48.0]], "symbols": "Cl Ba H H Ba Cl Cl Ba H H Ba Cl Cl Ba H H Ba Cl Cl Ba H H Ba Cl Cl Ba H H Ba Cl Cl Ba H H Ba Cl Cl Ba H H Ba Cl Cl Ba H H Ba Cl Cl Ba H H Ba Cl Cl Ba H H Ba Cl Cl Ba H H Ba Cl Cl Ba H H Ba Cl Cl Ba H H Ba Cl Cl Ba H H Ba Cl Cl Ba H H Ba Cl Cl Ba H H Ba Cl Cl Ba H H Ba Cl Cl Ba H H Ba Cl Ge Ti Ge Ge Ti Ge Ge Ti Ge Ge Ti Ge Ge Ti Ge Ge Ti Ge Ge Ti Ge Ge Ti Ge Ge Ti Ge Ge Ti Ge Ge Ti Ge Ge Ti Ge Ge Ti Ge Ge Ti Ge Ge Ti Ge Ge Ti Ge Ge Ti Ge Ge Ti Ge Ge Ti Ge Ge Ti Ge Ge Ti Ge Ge Ti Ge Ge Ti Ge Ge Ti Ge Ge Ti Ge Ge Ti Ge Ge Ti Ge Ge Ti Ge Ge Ti Ge Ge Ti Ge", "substrate_atoms": 108, "positions_from_the_learned_potential_A": [[-6.55, -8.74, 7.42], [-8.74, -6.55, 8.45], [-8.74, -8.74, 9.95], [-6.56, -6.56, 9.95], [-6.56, -8.74, 11.44], [-8.74, -6.55, 12.43], [-6.55, -8.74, 14.63], [-8.74, -6.55, 15.63], [-8.74, -8.74, 17.12], [-6.55, -6.55, 17.12], [-6.55, -8.74, 18.62], [-8.74, -6.55, 19.62], [-6.55, -8.74, 21.82], [-8.74, -6.55, 22.91], [-8.79, -8.74, 24.25], [-6.45, -6.56, 24.24], [-6.53, -8.76, 25.76], [-8.61, -6.56, 26.29], [-6.55, -4.37, 7.42], [-8.74, -2.18, 8.45], [-8.74, -4.37, 9.95], [-6.56, -2.19, 9.95], [-6.56, -4.37, 11.44], [-8.74, -2.18, 12.43], [-6.55, -4.37, 14.63], [-8.74, -2.18, 15.63], [-8.74, -4.37, 17.12], [-6.55, -2.18, 17.12], [-6.55, -4.37, 18.62], [-8.74, -2.18, 19.62], [-6.55, -4.37, 21.82], [-8.75, -2.19, 22.88], [-8.78, -4.36, 24.27], [-6.5, -2.18, 24.26], [-6.53, -4.34, 25.79], [-8.66, -2.23, 26.42], [-10.92, -8.74, 7.42], [-4.37, -6.55, 8.45], [-4.37, -8.74, 9.95], [-2.19, -6.56, 9.95], [-10.93, -8.74, 11.44], [-4.37, -6.55, 12.43], [-10.92, -8.74, 14.63], [-4.37, -6.55, 15.63], [-4.37, -8.74, 17.12], [-2.18, -6.55, 17.12], [-10.92, -8.74, 18.62], [-4.37, -6.55, 19.62], [-10.92, -8.74, 21.82], [-4.34, -6.55, 22.81], [-4.32, -8.75, 24.38], [-2.27, -6.55, 24.4], [-10.91, -8.71, 25.93], [-4.57, -6.56, 27.02], [-2.18, -4.37, 7.42], [-4.37, -2.18, 8.45], [-4.37, -4.37, 9.95], [-2.19, -2.19, 9.95], [-2.19, -4.37, 11.44], [-4.37, -2.18, 12.43], [-2.18, -4.37, 14.63], [-4.37, -2.18, 15.63], [-4.37, -4.37, 17.12], [-2.18, -2.18, 17.12], [-2.18, -4.37, 18.62], [-4.37, -2.18, 19.62], [-2.18, -4.37, 21.82], [-4.37, -2.19, 22.79], [-4.32, -4.37, 24.39], [-2.27, -2.25, 24.34], [-2.17, -4.38, 25.94], [-4.57, -1.88, 27.0], [-6.55, -13.11, 7.42], [-8.74, -10.92, 8.45], [-4.37, -0.0, 9.95], [-6.56, -10.92, 9.95], [-6.56, -13.11, 11.44], [-8.74, -10.92, 12.43], [-2.18, 0.0, 14.63], [-8.74, -10.92, 15.63], [-4.37, 0.0, 17.12], [-6.55, -10.92, 17.12], [-2.18, 0.0, 18.62], [-8.74, -10.92, 19.62], [-2.18, 0.0, 21.82], [-8.75, -10.92, 22.89], [-4.4, -0.05, 24.25], [-6.48, -10.94, 24.26], [-2.22, -0.05, 25.76], [-8.68, -10.88, 26.36], [-10.92, -13.11, 7.42], [-4.37, -10.92, 8.45], [-0.0, -0.0, 9.95], [-10.93, -10.92, 9.95], [-10.93, -13.11, 11.44], [-4.37, -10.92, 12.43], [-6.55, 0.0, 14.63], [-4.37, -10.92, 15.63], [0.0, 0.0, 17.12], [-10.92, -10.92, 17.12], [-6.55, 0.0, 18.62], [-4.37, -10.92, 19.62], [-6.55, 0.0, 21.82], [-4.37, -10.91, 22.78], [-4.4, -13.06, 24.26], [-11.02, -10.86, 24.35], [-10.97, -13.06, 25.79], [-4.56, -11.25, 27.1], [-9.75, -4.27, 40.58], [-5.42, -4.26, 39.94], [-7.59, -2.93, 39.4], [-7.61, -5.55, 38.89], [-9.8, -4.25, 37.87], [-5.42, -4.25, 37.22], [-7.61, -2.94, 36.6], [-7.61, -5.56, 35.93], [-9.79, -4.24, 35.14], [-5.42, -4.25, 34.44], [-7.6, -2.93, 33.67], [-7.61, -5.55, 33.04], [-9.82, -4.25, 32.4], [-5.41, -4.24, 31.73], [-3.27, -5.59, 30.78], [-7.76, -5.66, 30.15], [-9.84, -4.09, 29.74], [-5.94, -4.07, 29.15], [-5.38, -6.89, 40.58], [-9.79, -6.88, 39.94], [-3.23, -5.55, 39.4], [-3.24, -8.17, 38.89], [-5.43, -6.87, 37.87], [-9.79, -6.87, 37.22], [-3.24, -5.56, 36.6], [-3.24, -8.18, 35.93], [-5.42, -6.87, 35.14], [-9.79, -6.87, 34.44], [-3.23, -5.56, 33.67], [-3.26, -8.17, 33.02], [-5.45, -6.85, 32.3], [-9.79, -6.88, 31.69], [-7.62, -8.18, 30.87], [-3.35, -8.23, 30.17], [-5.43, -6.7, 29.51], [-10.18, -6.62, 29.0], [-5.38, -12.13, 40.58], [-9.79, -12.12, 39.94], [-11.96, -10.79, 39.4], [-7.61, -0.31, 38.89], [-5.43, -12.11, 37.87], [-9.79, -12.11, 37.22], [-11.98, -10.8, 36.6], [-7.61, -0.31, 35.93], [-5.42, -12.11, 35.14], [-9.79, -12.11, 34.44], [-11.97, -10.8, 33.67], [-7.62, -0.3, 33.01], [-5.44, -12.1, 32.3], [-9.78, -12.11, 31.71], [-3.26, -0.34, 30.76], [-7.71, -0.38, 30.1], [-5.43, -11.92, 29.52], [-10.18, -11.87, 29.06], [-9.75, -9.51, 40.58], [-5.42, -9.5, 39.94], [-7.59, -8.17, 39.4], [-7.61, -10.8, 38.89], [-9.8, -9.49, 37.87], [-5.42, -9.49, 37.22], [-7.61, -8.18, 36.6], [-7.61, -10.8, 35.93], [-9.79, -9.49, 35.14], [-5.42, -9.49, 34.44], [-7.6, -8.18, 33.68], [-7.61, -10.79, 33.02], [-9.83, -9.49, 32.39], [-5.4, -9.48, 31.7], [-12.0, -10.84, 30.8], [-7.73, -10.89, 30.2], [-9.82, -9.31, 29.72], [-6.02, -9.24, 29.13], [-5.38, -1.64, 40.58], [-1.05, -1.64, 39.94], [-3.23, -0.31, 39.4], [-3.24, -2.93, 38.89], [-5.43, -1.63, 37.87], [-1.05, -1.63, 37.22], [-3.24, -0.32, 36.6], [-3.24, -2.94, 35.93], [-5.42, -1.62, 35.14], [-1.05, -1.62, 34.44], [-3.23, -0.31, 33.66], [-3.26, -2.92, 33.02], [-5.46, -1.6, 32.29], [-1.04, -1.62, 31.68], [-7.62, -2.95, 30.83], [-3.37, -3.0, 30.22], [-5.41, -1.48, 29.49], [-1.49, -1.4, 29.04]], "relaxed_positions_A": [[-6.55, -8.74, 7.42], [-8.74, -6.55, 8.45], [-8.74, -8.74, 9.95], [-6.56, -6.56, 9.95], [-6.56, -8.74, 11.44], [-8.74, -6.55, 12.43], [-6.55, -8.74, 14.63], [-8.74, -6.55, 15.63], [-8.74, -8.74, 17.12], [-6.55, -6.55, 17.12], [-6.55, -8.74, 18.62], [-8.74, -6.55, 19.62], [-6.55, -8.74, 21.82], [-8.74, -6.54, 22.87], [-8.79, -8.73, 24.23], [-6.43, -6.55, 24.24], [-6.55, -8.75, 25.7], [-8.61, -6.55, 26.29], [-6.55, -4.37, 7.42], [-8.74, -2.18, 8.45], [-8.74, -4.37, 9.95], [-6.56, -2.19, 9.95], [-6.56, -4.37, 11.44], [-8.74, -2.18, 12.43], [-6.55, -4.37, 14.63], [-8.74, -2.18, 15.63], [-8.74, -4.37, 17.12], [-6.55, -2.18, 17.12], [-6.55, -4.37, 18.62], [-8.74, -2.18, 19.62], [-6.55, -4.37, 21.82], [-8.75, -2.17, 22.86], [-8.79, -4.35, 24.25], [-6.48, -2.15, 24.26], [-6.54, -4.34, 25.72], [-8.66, -2.23, 26.42], [-10.92, -8.74, 7.42], [-4.37, -6.55, 8.45], [-4.37, -8.74, 9.95], [-2.19, -6.56, 9.95], [-10.93, -8.74, 11.44], [-4.37, -6.55, 12.43], [-10.92, -8.74, 14.63], [-4.37, -6.55, 15.63], [-4.37, -8.74, 17.12], [-2.18, -6.55, 17.12], [-10.92, -8.74, 18.62], [-4.37, -6.55, 19.62], [-10.92, -8.74, 21.82], [-4.35, -6.55, 22.76], [-4.32, -8.74, 24.37], [-2.29, -6.54, 24.38], [-10.91, -8.7, 25.86], [-4.59, -6.56, 27.09], [-2.18, -4.37, 7.42], [-4.37, -2.18, 8.45], [-4.37, -4.37, 9.95], [-2.19, -2.19, 9.95], [-2.19, -4.37, 11.44], [-4.37, -2.18, 12.43], [-2.18, -4.37, 14.63], [-4.37, -2.18, 15.63], [-4.37, -4.37, 17.12], [-2.18, -2.18, 17.12], [-2.18, -4.37, 18.62], [-4.37, -2.18, 19.62], [-2.18, -4.37, 21.82], [-4.37, -2.19, 22.76], [-4.31, -4.36, 24.37], [-2.28, -2.25, 24.34], [-2.17, -4.39, 25.87], [-4.6, -1.86, 27.06], [-6.55, -13.11, 7.42], [-8.74, -10.92, 8.45], [-4.37, -0.0, 9.95], [-6.56, -10.92, 9.95], [-6.56, -13.11, 11.44], [-8.74, -10.92, 12.43], [-2.18, 0.0, 14.63], [-8.74, -10.92, 15.63], [-4.37, 0.0, 17.12], [-6.55, -10.92, 17.12], [-2.18, 0.0, 18.62], [-8.74, -10.92, 19.62], [-2.18, 0.0, 21.82], [-8.75, -10.93, 22.87], [-4.41, -0.06, 24.26], [-6.46, -10.95, 24.27], [-2.24, -0.05, 25.76], [-8.69, -10.86, 26.36], [-10.92, -13.11, 7.42], [-4.37, -10.92, 8.45], [-0.0, -0.0, 9.95], [-10.93, -10.92, 9.95], [-10.93, -13.11, 11.44], [-4.37, -10.92, 12.43], [-6.55, 0.0, 14.63], [-4.37, -10.92, 15.63], [0.0, 0.0, 17.12], [-10.92, -10.92, 17.12], [-6.55, 0.0, 18.62], [-4.37, -10.92, 19.62], [-6.55, 0.0, 21.82], [-4.37, -10.91, 22.74], [-4.42, -13.03, 24.28], [-11.05, -10.85, 24.34], [-10.99, -13.04, 25.76], [-4.61, -11.25, 27.23], [-9.74, -4.27, 40.7], [-5.4, -4.27, 40.05], [-7.58, -2.94, 39.51], [-7.59, -5.56, 39.0], [-9.78, -4.25, 37.98], [-5.4, -4.26, 37.34], [-7.59, -2.95, 36.71], [-7.59, -5.56, 36.05], [-9.78, -4.25, 35.25], [-5.41, -4.25, 34.56], [-7.58, -2.95, 33.73], [-7.59, -5.56, 33.11], [-9.8, -4.25, 32.46], [-5.37, -4.23, 31.79], [-3.22, -5.63, 30.85], [-7.79, -5.73, 30.11], [-9.81, -4.12, 29.78], [-5.95, -4.1, 29.19], [-5.37, -6.89, 40.7], [-9.77, -6.89, 40.05], [-3.21, -5.56, 39.51], [-3.22, -8.18, 39.0], [-5.41, -6.87, 37.98], [-9.77, -6.88, 37.34], [-3.22, -5.57, 36.71], [-3.23, -8.18, 36.05], [-5.41, -6.87, 35.25], [-9.78, -6.87, 34.56], [-3.22, -5.57, 33.74], [-3.25, -8.18, 33.09], [-5.42, -6.84, 32.37], [-9.77, -6.88, 31.76], [-7.6, -8.18, 30.98], [-3.34, -8.27, 30.14], [-5.4, -6.72, 29.56], [-10.13, -6.66, 29.0], [-5.37, -12.14, 40.7], [-9.77, -12.13, 40.05], [-11.95, -10.8, 39.51], [-7.59, -0.32, 39.0], [-5.41, -12.12, 37.98], [-9.77, -12.12, 37.34], [-11.96, -10.81, 36.71], [-7.59, -0.32, 36.05], [-5.41, -12.12, 35.25], [-9.78, -12.12, 34.56], [-11.96, -10.82, 33.73], [-7.6, -0.32, 33.09], [-5.42, -12.1, 32.38], [-9.75, -12.1, 31.78], [-3.21, -0.4, 30.85], [-7.7, -0.43, 30.11], [-5.39, -12.01, 29.61], [-10.14, -11.89, 29.09], [-9.74, -9.52, 40.7], [-5.4, -9.51, 40.05], [-7.58, -8.18, 39.51], [-7.59, -10.8, 39.0], [-9.78, -9.5, 37.98], [-5.4, -9.5, 37.34], [-7.59, -8.19, 36.71], [-7.59, -10.81, 36.05], [-9.78, -9.49, 35.25], [-5.41, -9.5, 34.56], [-7.59, -8.18, 33.75], [-7.59, -10.79, 33.09], [-9.81, -9.49, 32.46], [-5.37, -9.49, 31.74], [-11.95, -10.86, 30.87], [-7.74, -10.99, 30.16], [-9.78, -9.33, 29.76], [-6.14, -9.25, 29.17], [-5.37, -1.65, 40.7], [-1.03, -1.65, 40.05], [-3.21, -0.31, 39.51], [-3.22, -2.94, 39.0], [-5.41, -1.63, 37.98], [-1.03, -1.63, 37.34], [-3.22, -0.32, 36.71], [-3.23, -2.94, 36.05], [-5.41, -1.63, 35.25], [-1.04, -1.63, 34.56], [-3.22, -0.32, 33.72], [-3.24, -2.94, 33.09], [-5.43, -1.6, 32.38], [-1.01, -1.64, 31.76], [-7.58, -2.97, 30.89], [-3.36, -3.06, 30.18], [-5.39, -1.48, 29.56], [-1.41, -1.47, 29.08]], "largest_force_eV_per_A": 0.014}, "run_times": ["structure search with the learned potential PET-MAD and D3 (198 atoms): 282 s on 16 vCPUs (AMD EPYC).", "r²SCAN+rVV10 potentials and edges of a bulk crystal in our DFT code (6 atoms): 5 s on 16 vCPUs (AMD EPYC).", "HSE06 band edges of a bulk crystal in our DFT code (6 atoms): 6 s on 16 vCPUs (AMD EPYC).", "r²SCAN+rVV10 relaxation of a slab in our DFT code, 3 runs (90 to 198 atoms): 63 to 801 s each on 16 vCPUs (AMD EPYC, Intel Xeon).", "r²SCAN+rVV10 single point of a slab in our DFT code (198 atoms): 262 s on 60 vCPUs (Intel Xeon).", "r²SCAN+rVV10 single point of a slab in our DFT code, 2 runs (90 to 108 atoms): 141 to 188 s each on 16 vCPUs (AMD EPYC)."]}